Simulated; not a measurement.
{"property": "how strain changes a point defect's energies", "host": "wurtzite AlN", "formula": "AlN", "defect": "Si on a site of Al paired with Zn on a site of Al", "symbol": "Si_Al–Zn_Al", "method": "Plane-wave PAW DFT, in a supercell of 300 sites with one k-point at Γ, Gaussian smearing of 0.01 eV and no symmetry, at 0 K and without vibrations, dispersion or spin–orbit coupling. Each charge starts from its own lowest site, structure and spin, which a search of many sites, rebonded shapes and random moves had found in r²SCAN and HSE06, without strain and with an older build. HSE06 relaxed the atoms to 0.005 eV/Å without strain, and to 0.01 at each strain of the series. DD-r²SCAN and r²SCAN each moved the atoms again, without strain. Each method has its own lattice and elastic constants, and its cutoff's middle is 510 eV in HSE06, 570 eV in DD-r²SCAN and 570 eV in r²SCAN. DD-r²SCAN is a dielectric-dependent global hybrid on r²SCAN, whose 23.6% of exact exchange is the inverse of r²SCAN's optical permittivity. G₀W₀ gives only the slope of the host's gap, on r²SCAN's orbitals and lattice and among 6×6×2 k-points, and warned that its gap or screening isn't converged. Each relaxed cell was searched for lower electronic states, with an open shell's net spin held. A strained one starts from the unstrained structure and magnetic order, so another form may come lower under strain. Dipoles come from the stress less the perfect supercell's, averaged over the defect's own symmetry. Charged formation energies have Kumagai and Oba's correction, with r²SCAN's static permittivity and its slope in the strain. Their dipoles take the band edge's own slope, in place of the program's estimated offset.", "known_error": "Against measurements, and as a share of their mean size, HSE06 missed the volumes of 12 dopants in Si, Ge, GaAs and diamond by 20% on average, the pressure shifts of 16 levels in Si, Ge, GaAs and InP by 19%, and the traceless dipoles of 6 defects in Si and diamond by 26%, with every clear sign right. Most of those levels' shifts are largely the band's own. No other host was checked, and so no oxide or nitride.", "definitions": "Strain and stress are positive in tension. The conventional cell's a lies along x and its b in the plane of x and y, and tensors are listed as xx, yy, zz, yz, xz and xy. The elastic dipole is minus the formation energy's slope in the strain, with the atoms' chemical potentials fixed. The relaxation volume is that energy's slope in the pressure, where 1 Å³ is 6.24 meV/GPa. It's the crystal's change of volume at a fixed number of sites. An atom's listed neighbours are only its nearest, and may leave out bonds that are over about a tenth longer. A charged defect's values depend on where its electrons go, and have the Fermi level tied to the valence band's top unless they name the conduction band. Where a strain splits either edge, dipoles and slopes take its mean, while the series takes the highest valence state and the lowest conduction one. Under biaxial strain the crystal is a film on the named plane with a free face, and under uniaxial stress a bar along the named direction with free sides, both by linear elasticity. Slopes are for the printed orientation under each equivalent plane or direction. The series takes at each sign the one that lowers the energy most, as if the defect could turn. Each charge is oriented and turned by itself, so the difference of two charges' printed slopes needn't be a level's. The values hold only for the printed form and its copies under the host's symmetry. Any form on an unlike site or along an unlike bond (basal instead of along c, or the reverse) wasn't strained, though it can lie close in energy and have slopes of the other sign.", "notes": [], "host_crystal": {"space_group": "P6_3mc", "a_b_c_Å": {"HSE06": [3.105, 3.105, 4.968], "DD-r²SCAN": [3.094, 3.094, 4.951], "r²SCAN": [3.107, 3.107, 4.979]}, "volume_per_atom_Å3": {"HSE06": 10.37, "DD-r²SCAN": 10.26, "r²SCAN": 10.41}, "bulk_modulus_GPa": {"HSE06": 212, "DD-r²SCAN": 220, "r²SCAN": 210}, "elastic_constants_in_HSE06_GPa": {"C11": 406, "C12": 140, "C13": 110, "C33": 381, "C44": 123, "C66": 133}, "band_gap_eV": {"HSE06": 5.62, "DD-r²SCAN": 6.79, "r²SCAN": 4.91}, "gap_under_pressure_meV_per_GPa": {"HSE06": 43.7, "DD-r²SCAN": 43.8, "r²SCAN": 42.1, "G₀W₀": 47.5}, "dipole_to_add_per_unit_charge_for_the_conduction_band_in_HSE06_eV": [12.2, 12.2, 4.4, 0.0, 0.0, 0.0]}, "states": [{"charge": 1, "net_spin_μB": 1, "structure_in_HSE06": {"point_group_within_0.04_Å": "1", "in_words": "One Zn has 3 N at 1.95 to 2.02 Å and 1 N at 2.20 Å, and lies on a site of Al, which in the perfect crystal has 4 neighbours at a mean 1.89 Å. One Si has 4 N at 1.74 to 1.78 Å, and lies on a site of Al, which in the perfect crystal has 4 neighbours at a mean 1.89 Å. The largest moments, in μB, are 0.52 on N.", "nearest_atoms_Å": ["Zn -0.78 -1.36 -0.07", "Si 0.78 1.36 0.07", "N -0.69 0.61 -0.51", "N 0.79 3.04 -0.49", "N 2.23 0.50 -0.49", "N 0.78 1.34 1.85", "N 0.87 -2.30 -0.53", "N -2.42 -2.29 -0.53", "N -0.78 -1.36 2.13"]}, "Bader_charges_and_volumes_in_HSE06": "Zn +1.12 e and 10.1 Å³; Si +3.14 e and 3.4 Å³; the perfect host's Al +2.48 e and 3.7 Å³; the perfect host's N -2.48 e and 17.0 Å³", "elastic_dipole_eV": {"HSE06": [-1.3, -1.0, 3.8, -0.4, -0.1, 0.4], "DD-r²SCAN": [-1.3, -1.0, 4.3, -0.4, 0.0, 0.4], "r²SCAN": [-1.7, -1.6, 2.5, -0.7, -0.1, 0.4]}, "relaxation_volume_Å3": {"HSE06": 0.5, "DD-r²SCAN": 0.6, "r²SCAN": -0.1}, "relaxation_volume_with_the_Fermi_level_at_the_conduction_band_Å3": {"HSE06": 7.5, "DD-r²SCAN": 7.7, "r²SCAN": 6.7}, "slopes_of_the_formation_energy": {"meV_per_%_of_biaxial_strain": {"(0 0 1)": {"HSE06": 45, "DD-r²SCAN": 47, "r²SCAN": 47}}, "meV_per_%_of_strain_under_uniaxial_stress": {"[1 0 0]": {"HSE06": 18, "DD-r²SCAN": 19, "r²SCAN": 18}, "[1 1 0]": {"HSE06": 10, "DD-r²SCAN": 11, "r²SCAN": 11}, "[0 1 0]": {"HSE06": 20, "DD-r²SCAN": 21, "r²SCAN": 21}}}}, {"charge": 0, "net_spin_μB": 0, "structure_in_HSE06": {"point_group_within_0.1_Å": "1", "in_words": "One Zn has 4 N at 2.00 to 2.08 Å, and lies on a site of Al, which in the perfect crystal has 4 neighbours at a mean 1.89 Å. One Si has 4 N at 1.73 to 1.79 Å, and lies on a site of Al, which in the perfect crystal has 4 neighbours at a mean 1.89 Å.", "nearest_atoms_Å": ["Zn -0.77 -1.36 0.01", "Si 0.77 1.36 -0.01", "N -0.68 0.62 -0.60", "N 2.23 0.51 -0.57", "N 0.80 3.05 -0.57", "N 0.78 1.35 1.77", "N 0.87 -2.29 -0.64", "N -2.42 -2.29 -0.64", "N -0.77 -1.34 2.03"]}, "Bader_charges_and_volumes_in_HSE06": "Zn +1.11 e and 10.1 Å³; Si +3.13 e and 3.4 Å³", "elastic_dipole_eV": {"HSE06": [-0.4, 0.3, 0.9, 0.1, -0.1, 0.5], "DD-r²SCAN": [-0.5, 0.2, 0.8, 0.1, -0.1, 0.5], "r²SCAN": [-0.7, 0.0, 0.7, 0.1, -0.1, 0.5]}, "relaxation_volume_Å3": {"HSE06": 0.2, "DD-r²SCAN": 0.1, "r²SCAN": 0.1}, "slopes_of_the_formation_energy": {"meV_per_%_of_biaxial_strain": {"(0 0 1)": {"HSE06": 6, "DD-r²SCAN": 8, "r²SCAN": 10}}, "meV_per_%_of_strain_under_uniaxial_stress": {"[1 0 0], [0 1 0]": {"HSE06": 6, "DD-r²SCAN": 7, "r²SCAN": 8}, "[1 1 0]": {"HSE06": -6, "DD-r²SCAN": -5, "r²SCAN": -4}}}}], "levels": [{"transition": "(+1/0)", "above_the_valence_band_eV": {"HSE06": 0.44, "DD-r²SCAN": 0.92, "r²SCAN": 0.13}, "growth_of_its_distance_from_the_valence_band_meV_per_GPa": {"HSE06": -2, "DD-r²SCAN": -3, "r²SCAN": 1}, "growth_of_its_distance_from_the_conduction_band_meV_per_GPa": {"HSE06": 46, "DD-r²SCAN": 47, "r²SCAN": 41}}], "agreement_of_the_methods": "Each of the defect's volumes and slopes has 3 methods. Of the 7 that aren't close to zero, they agree on every sign, and their range is a median 11% of the largest size.", "series_in_HSE06": {"hydrostatic_pressure": {"volume_change_%": [-1.5, 0.0, 1.5], "pressure_GPa": [3.27, 0.0, -3.08], "band_gap_eV": [5.761, 5.623, 5.485], "charge_+1": {"change_in_formation_energy_meV": [10, 0, -12], "the_same_at_the_conduction_band_meV": [148, 0, -149], "mean_distance_from_Zn_to_its_3_nearest_N_Å": [1.965, 1.973, 1.982], "mean_distance_from_Si_to_its_4_nearest_N_Å": [1.761, 1.768, 1.775]}, "charge_0": {"change_in_formation_energy_meV": [4, 0, -5], "mean_distance_from_Zn_to_its_4_nearest_N_Å": [2.012, 2.024, 2.036], "mean_distance_from_Si_to_its_4_nearest_N_Å": [1.762, 1.77, 1.777]}, "(+1/0)_above_the_valence_band_eV": [0.433, 0.439, 0.446]}, "biaxial_strain_on_(0 0 1)": {"strain_%": [-2.0, -1.0, 0.0, 1.0, 2.0], "stress_GPa": [-10.51, -5.05, 0.0, 4.65, 8.92], "volume_change_per_unit_strain": 1.42, "band_gap_eV": [6.014, 5.84, 5.623, 5.405, 5.189], "rise_of_the_valence_top_beyond_its_mean_slope_meV": [28, -2, 0, -4, -15], "charge_+1": {"change_in_formation_energy_meV": [-61, -47, 0, 41, 76], "the_same_at_the_conduction_band_meV": [331, 171, 0, -177, -358], "mean_distance_from_Zn_to_its_3_nearest_N_Å": [1.947, 1.96, 1.973, 1.988, 2.003], "mean_distance_from_Si_to_its_4_nearest_N_Å": [1.755, 1.762, 1.768, 1.775, 1.782]}, "charge_0": {"change_in_formation_energy_meV": [-20, -8, 0, 4, 5], "mean_distance_from_Zn_to_its_4_nearest_N_Å": [1.999, 2.011, 2.024, 2.037, 2.051], "mean_distance_from_Si_to_its_4_nearest_N_Å": [1.756, 1.763, 1.77, 1.776, 1.783]}, "(+1/0)_above_the_valence_band_eV": [0.48, 0.478, 0.439, 0.402, 0.368]}, "uniaxial_stress_along_[1 0 0]_unless_another_is_named": {"strain_%": [-1.0, 0.0, 1.0], "stress_GPa": [-3.53, 0.0, 3.35], "volume_change_per_unit_strain": 0.51, "band_gap_eV": [5.698, 5.623, 5.544], "charge_+1": {"direction": ["[0 1 0]", null, "[1 1 0]"], "change_in_formation_energy_meV": [-20, 0, 9], "the_same_at_the_conduction_band_meV": [55, 0, -69], "mean_distance_from_Zn_to_its_3_nearest_N_Å": [1.969, 1.973, 1.979], "mean_distance_from_Si_to_its_4_nearest_N_Å": [1.766, 1.768, 1.77]}, "charge_0": {"direction": ["[1 0 0]", null, "[1 1 0]"], "change_in_formation_energy_meV": [-7, 0, -6], "mean_distance_from_Zn_to_its_4_nearest_N_Å": [2.02, 2.024, 2.03], "mean_distance_from_Si_to_its_4_nearest_N_Å": [1.767, 1.77, 1.771]}, "(+1/0)_above_the_valence_band_eV": [0.452, 0.439, 0.423]}}, "run_times": ["HSE06 relaxation and search for lower states of the perfect supercell, in the DFT code (300 atoms): 30 s on one H100.", "HSE06 relaxation and search for lower states, in the DFT code, 2 runs (300 atoms): 32 to 33 s each on one H100.", "HSE06 relaxations and searches for lower states under strain of the perfect supercell, in the DFT code, 5 runs (300 atoms): 50 to 97 s each on one H200.", "HSE06 relaxations and searches for lower states under strain, in the DFT code, 2 runs (300 atoms): 195 to 215 s each on one H100.", "DD-r²SCAN relaxation and search for lower states of the perfect supercell, in the DFT code (300 atoms): 43 s on one H200.", "DD-r²SCAN relaxation and search for lower states, in the DFT code, 2 runs (300 atoms): 45 to 52 s each on one H100.", "r²SCAN relaxation and search for lower states of the perfect supercell, in the DFT code (300 atoms): 66 s on 16 vCPUs (AMD EPYC).", "r²SCAN relaxation and search for lower states, in the DFT code, 2 runs (300 atoms): 257 to 451 s each on 16 vCPUs (Intel Xeon)."]}